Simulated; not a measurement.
{"reaction": "Si(CH3)3(N(CH3)2) + SiCl(OSiH3)3 → SiCl(CH3)3 + Si(OSiH3)3(N(CH3)2)", "site": "SiCl(OSiH3)3 stands for a chloride. The surface is silica.", "what": "Exchange. It breaks Si–N and Si–Cl, and makes Si–Cl and Si–N.", "about": "In area-selective deposition, unwanted growth often starts at a few sites or flaws of the surface that should stay bare. This is one first reaction at such a site, of a precursor, a fragment of one, an inhibitor, a co-reactant or a by-product. The second reactant is a small molecule that stands for one site of a surface, and its other groups only cap the bonds that would go on into the solid. It's free in the gas, so it lacks the solid's stiffness, crowding and neighbouring sites, and a cap that bends round and binds can set a value or a trend. Each molecule is taken as a monomer, though some dimerise, as many of Al's do. The entropies and rates are those of two free molecules, so they don't give a chance of sticking to a surface. The reaction was listed by rule, so the same pair may react faster in another way, and its molecules may never have been made. A complex may be held by a cap, and needn't be the lowest. Formulas show which atoms were joined at the start, and no multiple bonds.", "method": {"program": "PySCF 2.15.1, in Gaussian basis sets with density fitting. Elements beyond Kr have scalar-relativistic core potentials, and lighter ones no relativity.", "search": "The learned potential OrbMol-v2 searched each molecule's shapes, conformers and spins. It sought the path from random guesses with the bonds half made, and by drawing the free molecules together, and followed each saddle down on both sides. Isomers of one complex are taken to interconvert freely.", "structures": "The lowest few forms of each molecule and the lowest path's saddles were relaxed in ωB97X-D3(BJ), in def2-TZVP with def2-SVP on C and H. So were that path's intermediates, and the reactants' complex and the deepest one where the potential binds them by over 34 kJ/mol, in one whole spin. That functional also gave the harmonic vibrations (by finite differences), the dipoles, the Mayer bond orders and the Hirshfeld charges, whose free atoms are spherical, spin-restricted Hartree–Fock ones.", "energies": "Single points on those structures in def2-TZVPD, with no counterpoise correction. ωB97M-V is the main method, and each molecule has the spin that is lowest in it. Open shells are unrestricted, and so is a singlet saddle, pair's complex or molecule with a partly filled d shell, where ωB97X-D3(BJ) finds that lower. Those states were tested for stability only in that functional, from which the others start. The d⁰ molecules of Cr, Ru and Os were tested too, unless a doubt says otherwise, but are taken as open shells only where all four functionals prefer that by 8 kJ/mol or more, since exact exchange favours it. Other singlet molecules are restricted and untested. r²SCAN has no exact exchange, and usually puts barriers too low. Spin–orbit coupling is left out, but for the levels of free O, OH and halogen atoms, which are from separate first-order PBE0 runs in our DFT code.", "thermal_terms": "Ideal gases at 1 bar, of rigid rotors with unscaled harmonic vibrations, each in one conformer. The entropy of modes under about 100 cm⁻¹ is damped by Grimme's formula. All the methods share these terms.", "rates": "Transition-state theory from the free reactants over each saddle, with Eckart's tunnelling. That is in series with their meeting, as hard spheres 5 Å across, and with the products' parting, by detailed balance with such a meeting (or for a single product, with its falling apart at kT/h). They're forward rates, in the limit of high pressure, with any complex in a steady state. An error of 10 kJ/mol changes one eightfold at 300 °C. The shared entropies' error can be tenfold too, and isn't in the spread."}, "known_errors": ["Against measurements on small molecules, ωB97M-V missed three of our five marks. Its reaction enthalpies are off by 7 kJ/mol on average (8%) in 27 cases with no transition metal, which passed, and by 20 (24%) in 14 with one, which missed. Its 16 rates of abstraction are off threefold on average, which passed. Its 12 other rates are off twentyfold, and their changes between like cases by 106%, which missed. The worst are its only two of transition metals: Ti(NMe2)4 with NH3 is ten million times too slow, for no known reason, and Fe(CO)4 with H2, which changes spin, 20,000 times too fast. Its 20 activation energies are off by 7 kJ/mol (42%), which missed. In that order CCSD(T), which lacks that Ti case, is off by 6%, 16%, elevenfold, eightfold and 21%. Four more cases have no calculated rate. Nearly all the rates are of silanes and germanes, and none is of Mo, W, Ru, Rh or Ir, nor of an exchange between centres, a silylation, an addition to an oxo or a transfer of O.", "In 47 random cases with a rate, most of them small, a separate search from other random starts gave one over ten times higher in 1 (2%), by 300,000 times, and over ten times lower in 2.", "DFT refines only the potential's lowest saddle for a stage, unless that fails. ", "No site's model was checked against a measurement on a surface. So a small difference between two sites may be chance."], "molecules": {"Si(CH3)3(N(CH3)2)": {"spin": "singlet", "reacting_bonds": ["Si–N 1.74 Å, order 1.07"], "charges_e": ["Si +0.41"], "dipole_D": 0.31, "symmetry_number": 1}, "SiCl(OSiH3)3": {"spin": "singlet", "reacting_bonds": ["Si–Cl 2.06 Å, order 1.12"], "charges_e": ["Si +0.57"], "dipole_D": 0.12, "symmetry_number": 3}, "SiCl(CH3)3": {"spin": "singlet", "reacting_bonds": ["Si–Cl 2.08 Å, order 1.09"], "charges_e": ["Si +0.39"], "dipole_D": 2.32, "symmetry_number": 3}, "Si(OSiH3)3(N(CH3)2)": {"spin": "singlet", "reacting_bonds": ["Si–N 1.69 Å, order 1.21"], "charges_e": ["Si +0.57"], "dipole_D": 1.27, "symmetry_number": 1}}, "reaction_enthalpy_at_298_K_kJ_mol": {"ωB97M-V": -30.4, "PW6B95-D3(BJ)": -31.8, "PBE0-D3(BJ)": -31.8, "r²SCAN-D4": -30.5, "range": "1.4 kJ/mol, 4% of their mean size", "signs": "agree"}, "of_which_zero_point_kJ_mol": 1.7, "reaction_entropy_at_298_K_J_mol_K": -10.7, "ωB97M-V_reaction_free_energy_at_1_bar_kJ_mol": {"100 °C": -26.9, "200 °C": -26.4, "300 °C": -26.1, "400 °C": -25.8}, "paths": [{"whole_spin": "singlet", "tries": 272, "path": "The lowest found. A lower one may exist.", "stages": [{"imaginary_mode_cm-1": "103i", "enthalpy_over_the_free_reactants_at_298_K_kJ_mol": {"ωB97M-V": 83.1, "PW6B95-D3(BJ)": 77.2, "PBE0-D3(BJ)": 90.6, "r²SCAN-D4": 95.3, "range": "18.1 kJ/mol, 21% of their mean size", "signs": "agree"}, "of_which_zero_point_kJ_mol": 18.4, "entropy_at_298_K_J_mol_K": -264.2, "parting": ["Si–N 2.05 Å, order 0.61", "Si–Cl 2.90 Å, order 0.20"], "forming": ["Si–Cl 2.60 Å, order 0.43", "Si–N 1.82 Å, order 0.86"], "charge_on_the_first_reactants_atoms_e": 0.23, "structure_Å": "C 0.00 0.00 0.00; H -0.60 0.19 0.90; H 0.89 0.63 0.01; H -0.60 0.25 -0.89; N 0.36 -1.45 -0.04; C -0.93 -2.16 -0.30; H -1.68 -1.81 0.42; H -1.28 -1.92 -1.32; H -0.80 -3.24 -0.21; Si 1.22 -2.03 1.72; C 2.64 -2.96 2.53; H 3.58 -2.84 1.98; H 2.44 -4.04 2.63; H 2.78 -2.53 3.53; C 1.84 -0.29 2.15; H 2.59 0.06 1.42; H 1.08 0.50 2.27; H 2.36 -0.37 3.11; C -0.34 -2.40 2.69; H -0.77 -3.38 2.43; H -0.05 -2.43 3.76; H -1.12 -1.63 2.59; Si 4.25 -2.95 -1.04; H 3.87 -3.93 -2.09; H 4.60 -3.63 0.22; H 5.42 -2.17 -1.51; O 3.02 -1.86 -0.82; Si 1.52 -1.76 -1.41; Cl 1.34 -4.15 0.23; O 1.03 -2.86 -2.48; Si 0.64 -4.44 -2.78; H 1.76 -5.37 -2.49; H -0.60 -4.83 -2.08; H 0.38 -4.47 -4.24; O 1.47 -0.37 -2.27; Si 1.04 -0.09 -3.83; H 1.90 -0.86 -4.77; H -0.38 -0.47 -4.05; H 1.20 1.36 -4.08"}]}], "rates": {"°C": [100, 200, 300, 400], "log10_rate_constant_cm3_per_molecule_and_s": {"ωB97M-V": [-31.7, -28.9, -27.0, -25.6], "PW6B95-D3(BJ)": [-30.9, -28.2, -26.5, -25.2], "PBE0-D3(BJ)": [-32.7, -29.7, -27.7, -26.2], "r²SCAN-D4": [-33.4, -30.2, -28.1, -26.6], "range": [2.5, 2.0, 1.6, 1.4]}, "ωB97M-V_log10_chance_per_collision": [-22.1, -19.4, -17.5, -16.2], "ωB97M-V_limited_at_300_°C_by": "a saddle", "ωB97M-V_tunnelling_factor_at_the_highest_saddle": [1.0, 1.0, 1.0, 1.0]}, "doubts": ["Some of these results are doubtful; see the notes after them."], "notes_on_the_results": {"doubts": ["On the potential the singlet saddle's descent towards the reactants stops in a strained form, about 44 kJ/mol over them. The way between the two wasn't sought, so the barrier may be higher."]}, "run_times": ["search over shapes, conformers and spins, with the learned potential OrbMol-v2, 3 runs (14 to 22 atoms): 29 to 74 s each on 4 vCPUs (AMD EPYC, Intel Xeon).", "ωB97X-D3(BJ) relaxations and vibrations, and single points in four functionals, in PySCF, 2 runs (14 to 22 atoms): 279 to 660 s each on 8 vCPUs (AMD EPYC, Intel Xeon).", "ωB97X-D3(BJ) relaxations and vibrations, and single points in four functionals, in PySCF, 2 runs (17 to 25 atoms): 846 to 3,563 s each on 16 vCPUs (AMD EPYC).", "search over shapes, conformers and spins, with the learned potential OrbMol-v2 (25 atoms): 79 s on 16 vCPUs (Intel Xeon).", "search for a reaction's path, with the learned potential OrbMol-v2, 2 runs (39 atoms): 2,352 to 4,084 s each on 16 vCPUs (AMD EPYC, Intel Xeon).", "ωB97X-D3(BJ) saddle search and vibrations, and single points in four functionals, in PySCF (39 atoms): 9,730 s on 32 vCPUs (AMD EPYC)."]}